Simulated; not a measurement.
{"formula": "ScHf4S8", "space_group": "R-3m", "property": "Bader charges", "method": {"name": "r²SCAN, with Bader's analysis of the density", "program": "our DFT code", "known_error": "In our tests on over 100 crystals, our DFT code's and VASP's mean charges of an element differed by 0.01 e in the median, and by about 0.3 e at most, in perchlorates, where our DFT code's match a calculation with all the electrons."}, "notes": ["Sites are numbered by element in the order of the structure's list, and are given only where an element's atoms differ by 0.05 e or more.", "A Bader charge is not an oxidation state: in a salt it's usually smaller, and in an alloy it also counts how the atoms share the space.", "Our own script averages the atoms' charges, and gives any maximum of the density on a bond between two like atoms of a non-metal or metalloid to those atoms.", "Electrons between the atoms, as in an electride, count as an atom's unless the density has a maximum there.", "The values leave out spin–orbit coupling."], "values": {"mean_charges_e": {"Sc": 1.76, "Hf": 2.08, "S": -1.26}, "charges_of_unlike_sites_e": {"Hf1": 2.03, "Hf2": 2.1, "S1": -1.17, "S2": -1.29}, "mean_basin_volumes_Å3": {"Sc": 10.5, "Hf": 12.5, "S": 26.3}}, "structure": {"cell": {"a": 7.188, "c": 18.139}, "sites": [["Sc", "3a", 0, 0, 0], ["Hf", "3b", 0, 0, 0.5], ["Hf", "9d", 0.5, 0, 0.5], ["S", "6c", 0, 0, 0.2465], ["S", "18h", 0.1653, 0.8347, 0.5834]], "relaxed_in": "r²SCAN", "starting_structure": "a guess, made by putting other elements into another crystal's structure, and relaxing or resizing it with learned potentials"}, "ground_state": {"method": "r²SCAN", "program": "our DFT code", "energy_above_hull_meV_per_atom": 0, "magnetic_order": "none"}, "run_times": {"this_property": ["Our DFT code, r²SCAN single point with Bader charges (13 atoms, 7×7×7 k-mesh): 30 s on 4 vCPUs (AMD EPYC)."]}}